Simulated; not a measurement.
{"series": "Ordered monolayers: R = 11-hydroxyundecyl; α-cristobalite SiO₂(101) with 4.9 single silanols per nm²; 2.45 molecules per nm²", "what_changes": "the head", "about": "These values are gathered from the members' own records, and the series may have further members that aren't given here. A pair of members is compared in the methods that have both. The methods disagree on it if two put it in opposite orders, each by more than any stated margin, and it's otherwise too close to tell if one is within that margin. Signs are counted likewise. A percentage is null where the mean size is within the margin. Agreement between methods doesn't show that they're right.", "quantities": [{"quantity": "the energy of the equation, per molecule, in eV", "methods_and_checks": ["Plane-wave PAW DFT in VASP 6.6.1, at 0 K with no vibrations. rev-vdW-DF2 relaxed the structures, and r²SCAN+rVV10, optB88-vdW and BEEF-vdW are single points on those. These calculations missed our marks against measured monolayers, as their changes of work function are off by 69 to 87%, mostly too negative, and their energies are unchecked. A second, harder search of 55 random layers found a packing over 0.1 eV lower for 3 of them, by up to 0.3 eV (16%). It moved their changes of work function, which depend strongly on the packing, by about 0.14 eV (12%) on average, and by up to 1.6 eV."], "members": [{"member": "O–H* + R–Si(OH)₃ → O–Si(OH)₂R* + H₂O", "rev-vdW-DF2": -1.63, "r²SCAN+rVV10": -1.63, "optB88-vdW": -2.09, "BEEF-vdW": -1.45}, {"member": "O–H* + R–SiMe₂(NMe₂) → O–SiMe₂R* + HNMe₂", "rev-vdW-DF2": -1.52, "r²SCAN+rVV10": -1.59, "optB88-vdW": -2.03, "BEEF-vdW": -1.46}], "agreement": {"margin": 0.1, "all methods": {"on_each_member's_sign": {"agree": 2, "disagree": 0}, "on_each_pair's_order": {"agree": 0, "disagree": 0, "too_close_to_tell": 1}}, "r²SCAN+rVV10 against rev-vdW-DF2": {"on_each_member's_sign": {"agree": 2, "disagree": 0}, "on_each_pair's_order": {"agree": 0, "disagree": 0, "too_close_to_tell": 1}, "mean_difference": -0.035, "mean_absolute_difference_as_percent_of_the_mean_size": 2.2, "mean_absolute_difference_in_changes_between_members_as_percent_of_their_mean_size": 63.6}, "optB88-vdW against rev-vdW-DF2": {"on_each_member's_sign": {"agree": 2, "disagree": 0}, "on_each_pair's_order": {"agree": 0, "disagree": 0, "too_close_to_tell": 1}, "mean_difference": -0.485, "mean_absolute_difference_as_percent_of_the_mean_size": 30.8, "mean_absolute_difference_in_changes_between_members_as_percent_of_their_mean_size": 45.5}, "BEEF-vdW against rev-vdW-DF2": {"on_each_member's_sign": {"agree": 2, "disagree": 0}, "on_each_pair's_order": {"agree": 0, "disagree": 0, "too_close_to_tell": 1}, "mean_difference": 0.12, "mean_absolute_difference_as_percent_of_the_mean_size": 7.6, "mean_absolute_difference_in_changes_between_members_as_percent_of_their_mean_size": 109.1}}}, {"quantity": "the change of work function, in eV", "methods_and_checks": ["Plane-wave PAW DFT in VASP 6.6.1, at 0 K with no vibrations. rev-vdW-DF2 relaxed the structures, and r²SCAN+rVV10, optB88-vdW and BEEF-vdW are single points on those. These calculations missed our marks against measured monolayers, as their changes of work function are off by 69 to 87%, mostly too negative, and their energies are unchecked. A second, harder search of 55 random layers found a packing over 0.1 eV lower for 3 of them, by up to 0.3 eV (16%). It moved their changes of work function, which depend strongly on the packing, by about 0.14 eV (12%) on average, and by up to 1.6 eV."], "members": [{"member": "O–H* + R–Si(OH)₃ → O–Si(OH)₂R* + H₂O", "rev-vdW-DF2": -0.63, "r²SCAN+rVV10": -0.61, "optB88-vdW": -0.63, "BEEF-vdW": -0.62}, {"member": "O–H* + R–SiMe₂(NMe₂) → O–SiMe₂R* + HNMe₂", "rev-vdW-DF2": -0.53, "r²SCAN+rVV10": -0.52, "optB88-vdW": -0.53, "BEEF-vdW": -0.51}], "agreement": {"margin": 0.3, "all methods": {"on_each_member's_sign": {"agree": 2, "disagree": 0}, "on_each_pair's_order": {"agree": 0, "disagree": 0, "too_close_to_tell": 1}}, "r²SCAN+rVV10 against rev-vdW-DF2": {"on_each_member's_sign": {"agree": 2, "disagree": 0}, "on_each_pair's_order": {"agree": 0, "disagree": 0, "too_close_to_tell": 1}, "mean_difference": 0.015, "mean_absolute_difference_as_percent_of_the_mean_size": 2.6, "mean_absolute_difference_in_changes_between_members_as_percent_of_their_mean_size": null}, "optB88-vdW against rev-vdW-DF2": {"on_each_member's_sign": {"agree": 2, "disagree": 0}, "on_each_pair's_order": {"agree": 0, "disagree": 0, "too_close_to_tell": 1}, "mean_difference": 0.0, "mean_absolute_difference_as_percent_of_the_mean_size": 0.0, "mean_absolute_difference_in_changes_between_members_as_percent_of_their_mean_size": null}, "BEEF-vdW against rev-vdW-DF2": {"on_each_member's_sign": {"agree": 2, "disagree": 0}, "on_each_pair's_order": {"agree": 0, "disagree": 0, "too_close_to_tell": 1}, "mean_difference": 0.015, "mean_absolute_difference_as_percent_of_the_mean_size": 2.6, "mean_absolute_difference_in_changes_between_members_as_percent_of_their_mean_size": null}}}]}